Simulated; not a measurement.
{"property": "cleavage with guests", "host": "Si", "host_structure": "diamond-cubic", "plane": "(1 1 1)", "guest": "As on Si sites", "coverage": "1.95 per nm², which is 1 in 4 of the plane's own cells", "series": ["The cleavage of diamond-cubic Si on (1 1 1), with guests on Si sites, 1 in 4 cells", "The cleavage of diamond-cubic Si on (1 1 1), with As on Si sites"], "definition": "The guests lie in an ordered sheet at the cut. The work of separation is the energy to part the crystal at a cut, per unit area, and so is the sum of the two new faces' energies. The rigid one moves the two sides apart with no atom relaxed, and the traction is its slope with the opening. The relaxed work's change for each guest is the guest's energy on the new face less that in the crystal, which is the segregation energy in Rice and Wang's theory of embrittlement. A negative one weakens the crystal. The number of guests is fixed, as in a fast fracture, and every cell is neutral. The relaxed work takes them from their lowest form in the crystal to their lowest on a face, and the rigid one parts the crystal as it has relaxed around them. The rigid values are those of one cut. The cut one layer further along, or one that leaves the guests on the other half, can be weaker. Other defects of the same atoms in the crystal, such as an interstitial guest beside a vacancy, weren't searched, and may be lower. The z axis is the plane's normal, so a slab's upper face is (1 1 1).", "method": "r²SCAN in VASP 6.6.1 (a patched build), on 48 sites that are 18.8 Å thick, in a cell of 7.69 × 7.69 Å at 60°, with about 12.5 Å of vacuum once they're apart. The learned potential PET-MAD ranked the plane's cuts, of which r²SCAN's lowest was taken, and searched the clean faces for a reconstruction in this cell. It then relaxed the guest from the faces' outermost Si sites, and from each sort of Si site in the crystal, in 99 relaxations. r²SCAN relaxed the lowest forms, and every value and structure here is DFT's. In the crystal the plane's lattice and the cell's lean were held, and its height relaxed on the coarser mesh, so the traction at no opening isn't quite zero. Moments were tried with the guest in the crystal and on a face. Proposed forms in which a layer peels off, or a whole dense plane of a clean face slides onto other sites, were left out, since in a metastable crystal they begin another phase. The slab's middle, with 16 of its atoms, was held as in the crystal. The rest was relaxed on 9 k-points, and the energy is on 25 k-points, with Gaussian smearing of 0.1 eV and, where its faces differ, a dipole correction. A relaxation had that only if the slab has a gap and its two vacuum levels differ by over 1 eV. The closed cell has the same points in the plane, and its cut was opened by lengthening its third vector, with fewer points along that as it opens. All values are from plane waves to 600 eV and the PAW datasets Si and As_d. Stresses were corrected for the basis's Pulay stress. Moments, parallel on each face, were tried on the atoms that lose bonds, in the rigid cut and in any low slab with a gap under 0.6 eV. A magnetic state is given if it's over 4 meV lower, so where moments are just setting in, a traction can be too high by a few per cent of the peak. PBEsol and r²SCAN+rVV10 repeated the key energies, and the traction at r²SCAN's peak, as single points on its structures, strained to their own lattices, but for r²SCAN+rVV10, which is on r²SCAN's. HSE06 repeated the relaxed work on the unstrained structures and 4 k-points, with r²SCAN's change to the finer mesh added. The other functionals had the starting moments of r²SCAN's magnetic states, and tried no others. Bader's charges are from critic2. Its grid moves them by up to 0.07 e among the perfect crystal's like atoms, whose mean is given. In Si's buckled faces they make the raised atoms positive, though those are usually held to take the electrons, so they aren't a measure of how the dangling bonds are filled. Neighbours are listed out to 2.87 Å, or to 1.22 times the nearest one's distance if that is more, and gaps are those on the k-mesh. There is no spin–orbit coupling, zero-point motion or temperature.", "known_errors": "Values of this sort haven't been checked against measurements. In a few tests, a finer k-mesh, a thicker slab or single points in a second code, our DFT code, moved a guest's change in the relaxed work by about 0.01 eV, or under 1% of its cell's work. A harder search of 9 random cases moved none by over 0.01 eV. Those forms are included, but a face, or a guest on a site, may have a lower one too. The changes in the rigid work and the traction depend far more on the guest's form, and on how it lies to the cut: with N in AlN, two equally low forms give the first as 0.0 and −1.0 eV. ", "doubts": ["Some of these results are doubtful; see the notes after them."], "agreement_on_that_change": "The methods agree on the sign. They span 0.77 eV, or 52% of their mean size.", "change_in_the_relaxed_work_percent": {"r2SCAN": -17.0, "PBEsol": -10.3, "r2SCAN+rVV10": -15.2, "HSE06": -17.4}, "change_in_the_rigid_work_eV_per_guest": {"r2SCAN": -1.63, "PBEsol": -1.45, "r2SCAN+rVV10": -1.59}, "change_in_the_peak_traction_percent": {"r2SCAN": -14.0, "PBEsol": -11.5, "r2SCAN+rVV10": -13.2}, "agreement_on_the_traction's_change": "The methods agree on the sign. They span 2.5 percentage points, or 19% of their mean size.", "relaxed_work_of_separation_J_per_m2": {"with_guests": {"r2SCAN": 2.51, "PBEsol": 2.54, "r2SCAN+rVV10": 2.8, "HSE06": 2.53}, "clean": {"r2SCAN": 3.03, "PBEsol": 2.84, "r2SCAN+rVV10": 3.3, "HSE06": 3.06}}, "peak_traction_GPa": {"with_guests": {"r2SCAN": 19.1, "PBEsol": 18.9, "r2SCAN+rVV10": 19.7}, "clean": {"r2SCAN": 22.2, "PBEsol": 21.4, "r2SCAN+rVV10": 22.7}}, "cut": {"bonds_broken_in_the_cell": "4 Si–Si of 2.36 Å", "outermost_atoms": "4 Si on both faces", "gap_between_its_atomic_planes_ang": 2.36}, "perfect_crystal_r2SCAN": {"space_group": "Fd-3m (227)", "conventional_cell_to_which_the_indices_refer": {"a_ang": 5.44}, "gap_eV": 0.8, "atoms": [{"element": "Si", "neighbours_ang": "4 Si at 2.356", "bader_charge_e": 0.0}]}, "guest_in_the_crystal_r2SCAN": {"distance_from_the_cut's_middle_ang": 1.2, "neighbours_ang": "1 Si at 2.421, 3 Si at 2.431", "bader_charge_e": -1.06, "expansion_along_the_normal_ang": -0.01, "gap_eV": 0.0, "starts_on_the_coarser_mesh": [{"start": "one of the search's", "ended": "as the one given"}, {"start": "a shake of the best", "energy_eV": 0.0}], "structure": {"cell_ang": [[7.693, 0.0, 0.0], [3.847, 6.663, 0.0], [0.0, 0.0, 18.831]], "atoms_ang": ["Si 1.923 1.110 1.234", "Si 3.856 2.226 1.962", "Si 3.843 2.219 4.318", "Si 5.770 3.331 5.093", "Si 5.770 3.331 7.451", "Si 7.693 4.441 8.237", "Si 7.693 4.442 10.593", "Si 9.617 5.552 11.374", "Si 9.617 5.552 13.735", "Si 11.544 6.665 14.502", "Si 11.474 6.625 16.848", "Si 3.842 4.445 1.187", "Si 5.770 5.541 1.962", "Si 5.770 5.557 4.318", "Si 7.694 6.662 5.101", "Si 7.693 6.663 7.456", "Si 9.617 7.774 8.237", "Si 9.617 7.773 10.593", "Si 11.540 8.883 11.373", "Si 11.536 8.885 13.728", "Si 13.463 9.990 14.502", "Si 13.463 10.070 16.848", "Si 15.402 11.095 17.673", "Si 5.770 1.105 1.187", "Si 7.684 2.226 1.962", "Si 7.697 2.219 4.318", "Si 9.617 3.332 5.101", "Si 9.617 3.331 7.456", "Si 11.541 4.441 8.237", "Si 11.540 4.442 10.593", "Si 13.463 5.553 11.373", "Si 13.463 5.548 13.728", "Si 15.383 6.665 14.502", "Si 15.452 6.625 16.848", "Si 17.310 7.791 17.673", "Si 7.698 4.445 1.187", "Si 9.617 5.552 1.971", "Si 9.617 5.552 4.322", "Si 11.539 6.662 5.101", "Si 11.540 6.663 7.456", "Si 13.463 7.773 8.237", "Si 13.463 7.773 10.592", "Si 15.386 8.883 11.373", "Si 15.390 8.885 13.728", "Si 17.310 9.994 14.511", "Si 17.310 9.994 16.860", "Si 19.218 11.095 17.673", "As 13.463 7.773 17.644"]}}, "guest_on_a_face_r2SCAN": {"face": "upper", "height_over_the_host's_outermost_atom_ang": 0.36, "neighbours_ang": "3 Si at 2.417", "bader_charge_e": -0.76, "moment_muB": 0.02, "slab_gap_eV": 0.3, "ionisation_energy_of_the_highest_filled_level_which_may_be_a_surface_state_eV": {"upper_face": 4.96, "lower_face": 4.94}, "moment_muB_per_cell": 3.0, "starts_on_the_coarser_mesh": [{"start": "one of the search's", "energy_eV": 0.47, "face": "upper", "height_over_the_host's_outermost_atom_ang": 0.24, "neighbours_ang": "3 Si at 2.420"}, {"start": "one of the search's", "energy_eV": 0.63, "face": "upper", "height_over_the_host's_outermost_atom_ang": 0.08, "neighbours_ang": "2 Si at 2.375, 1 Si at 2.453"}, {"start": "a trial of moments", "ended": "as the one given"}, {"start": "a trial of moments on the proposal", "energy_eV": 0.02, "face": "upper", "height_over_the_host's_outermost_atom_ang": 0.36, "neighbours_ang": "3 Si at 2.416", "moment_muB": 0.02}, {"start": "a trial of moments on the proposal", "energy_eV": 0.62, "face": "upper", "height_over_the_host's_outermost_atom_ang": 0.11, "neighbours_ang": "2 Si at 2.378, 1 Si at 2.459"}, {"start": "a shake of the best", "energy_eV": 0.0}], "structure": {"cell_ang": [[7.693, 0.0, 0.0], [3.847, 6.663, 0.0], [0.0, 0.0, 29.0]], "atoms_ang": ["Si 1.921 0.016 6.338", "Si 3.844 1.141 5.852", "Si 3.844 2.284 9.403", "Si 5.768 3.318 10.249", "Si 5.768 3.331 12.532", "Si 7.691 4.442 13.317", "Si 7.691 4.442 15.672", "Si 9.614 5.552 16.458", "Si 9.614 5.554 18.832", "Si 11.546 6.668 19.594", "Si 11.575 6.686 21.957", "Si 3.844 3.113 7.168", "Si 5.768 4.502 7.118", "Si 5.768 5.482 9.336", "Si 7.691 6.653 10.077", "Si 7.691 6.663 12.532", "Si 9.614 7.773 13.317", "Si 9.614 7.773 15.672", "Si 11.538 8.883 16.458", "Si 11.536 8.885 18.809", "Si 13.461 9.986 19.593", "Si 13.461 9.952 21.957", "Si 15.380 11.108 22.639", "Si 5.768 0.016 6.338", "Si 7.691 1.141 5.852", "Si 7.691 2.284 9.403", "Si 9.614 3.318 10.250", "Si 9.614 3.331 12.532", "Si 11.538 4.442 13.317", "Si 11.538 4.442 15.672", "Si 13.461 5.552 16.458", "Si 13.461 5.553 18.808", "Si 15.376 6.668 19.594", "Si 15.346 6.686 21.957", "Si 17.308 7.769 22.641", "Si 7.691 3.113 7.168", "Si 9.614 4.502 7.118", "Si 9.614 5.482 9.336", "Si 11.538 6.653 10.077", "Si 11.538 6.663 12.532", "Si 13.461 7.773 13.317", "Si 13.461 7.773 15.672", "Si 15.384 8.883 16.458", "Si 15.385 8.885 18.809", "Si 17.308 9.996 19.586", "Si 17.308 9.995 21.961", "Si 19.236 11.108 22.639", "As 13.461 7.775 23.005"]}}, "clean_slab_r2SCAN": {"ionisation_energy_of_the_highest_filled_level_which_may_be_a_surface_state_eV": 4.97, "largest_move_from_the_crystal's_sites_ang": 1.62, "gain_over_the_plane's_own_cell_by_reconstructing_J_per_m2": 0.12}, "rigid_opening_with_guests_r2SCAN": {"columns": ["opening_ang", "energy_J_per_m2", "traction_GPa", "gap_eV", "largest_moment_muB"], "rows": ["0 | 0.0 | -0.06 | 0.0 | –", "0.25 | 0.235 | 15.7 | 0.0 | –", "0.45 | 0.591 | 18.9 | 0.0 | –", "0.53 | 0.744 | 19.1 | 0.0 | –", "0.65 | 0.972 | 18.8 | 0.0 | –", "0.9 | 1.407 | 16.4 | 0.0 | 0.18", "1.4 | 2.11 | 11.5 | 0.0 | 0.23", "2.2 | 2.565 | 2.23 | 0.36 | 0.26", "apart | 2.685 | – | 0.52 | 0.26"]}, "rigid_opening_clean_r2SCAN": {"columns": ["opening_ang", "energy_J_per_m2", "traction_GPa", "gap_eV", "largest_moment_muB"], "rows": ["0 | 0.0 | 0.01 | 0.81 | –", "0.25 | 0.252 | 17.1 | 0.78 | –", "0.45 | 0.648 | 21.6 | 0.74 | –", "0.6 | 0.979 | 22.2 | 0.7 | –", "0.65 | 1.09 | 22.2 | 0.68 | –", "0.9 | 1.627 | 20.5 | 0.51 | –", "1.4 | 2.517 | 13.9 | 0.2 | 0.09", "2.2 | 3.052 | 2.63 | 0.53 | 0.24", "apart | 3.193 | – | 0.68 | 0.26"]}, "notes_on_the_results": {"doubts": ["The clean slab's relaxation reaches its held middle, whose bonds changed by up to 4.2% and whose forces reach 0.6 eV/Å. So a thicker slab may give a lower work."]}, "run_times": ["r²SCAN relaxation of the crystal, in VASP (2 atoms): 70 s on 16 vCPUs (AMD EPYC).", "a search of cuts and their faces on the learned potential PET-MAD (12 atoms): 92 s on 16 vCPUs (AMD EPYC).", "r²SCAN relaxation of a slab, in VASP, 2 runs (12 atoms): 86 to 318 s each on 16 vCPUs (AMD EPYC).", "r²SCAN relaxation of a slab, from a shake, in VASP (12 atoms): 446 s on 16 vCPUs (AMD EPYC).", "a search of faces in a wider cell on the learned potential PET-MAD (48 atoms): 636 s on 16 vCPUs (AMD EPYC).", "r²SCAN relaxation of a slab, in VASP, 7 runs (48 atoms): 457 to 3,376 s each on 32 vCPUs (AMD EPYC, Intel Xeon).", "r²SCAN trial of moments, in VASP, 4 runs (48 atoms): 261 to 855 s each on 32 vCPUs (AMD EPYC, Intel Xeon).", "r²SCAN relaxation of a slab, from a shake, in VASP, 2 runs (48 atoms): 755 to 2,092 s each on 32 vCPUs (AMD EPYC).", "a search of a guest's sites on the learned potential PET-MAD (48 atoms): 457 s on 16 vCPUs (AMD EPYC).", "r²SCAN single point of the closed cell, in VASP, 5 runs (48 atoms): 81 to 289 s each on 32 vCPUs (AMD EPYC, Intel Xeon).", "r²SCAN single point of a slab, in VASP, 6 runs (48 atoms): 183 to 1,302 s each on 32 vCPUs (AMD EPYC, Intel Xeon).", "r²SCAN single point of a partly opened cut, in VASP, 14 runs (48 atoms): 276 to 1,302 s each on 32 vCPUs (AMD EPYC, Intel Xeon).", "PBEsol relaxation of the crystal, in VASP (2 atoms): 32 s on 16 vCPUs (AMD EPYC).", "PBEsol single point of the closed cell, in VASP, 2 runs (48 atoms): 163 to 170 s each on 32 vCPUs (AMD EPYC, Intel Xeon).", "PBEsol single point of a slab, in VASP, 4 runs (48 atoms): 252 to 860 s each on 32 vCPUs (AMD EPYC).", "PBEsol single point of a partly opened cut, in VASP, 2 runs (48 atoms): 192 to 229 s each on 32 vCPUs (AMD EPYC, Intel Xeon).", "r²SCAN+rVV10 single point of the closed cell, in VASP, 2 runs (48 atoms): 170 to 243 s each on 32 vCPUs (AMD EPYC).", "r²SCAN+rVV10 single point of a slab, in VASP, 4 runs (48 atoms): 531 to 1,258 s each on 32 vCPUs (AMD EPYC).", "r²SCAN+rVV10 single point of a partly opened cut, in VASP, 2 runs (48 atoms): 390 to 449 s each on 32 vCPUs (AMD EPYC, Intel Xeon).", "HSE06 single point of the closed cell, in VASP, 2 runs (48 atoms): 252 to 635 s each on 32 vCPUs (AMD EPYC).", "HSE06 single point of a slab, in VASP, 2 runs (48 atoms): 743 to 2,380 s each on 32 vCPUs (AMD EPYC).", "r²SCAN relaxation of the crystal with its guest, in VASP (48 atoms): 295 s on 32 vCPUs (AMD EPYC).", "r²SCAN relaxation of the crystal with its guest, from a shake, in VASP (48 atoms): 362 s on 32 vCPUs (Intel Xeon)."]}